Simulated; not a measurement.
{"series": "Adsorption of the compounds MF3 on β-Si₃N₄(0001) with 6.0 NH₂ and 6.0 NH per nm²", "what_changes": "the central atom M", "about": "These values are gathered from the members' own records, and the series may have further members that aren't given here. A pair of members is compared in the methods that have both. The methods disagree on it if two put it in opposite orders, each by more than any stated margin, and it's otherwise too close to tell if one is within that margin. Signs are counted likewise. A percentage is null where the mean size is within the margin. Agreement between methods doesn't show that they're right.", "quantities": [{"quantity": "adsorption energy, in eV", "methods_and_checks": ["Plane-wave PAW DFT, with one adsorbate in a periodic slab's cell. A learned potential proposed the poses, r²SCAN+rVV10 relaxed the best, and the other functionals took its lowest structure, which they relaxed again on metals and left as it was elsewhere, so another form may be lower in them. Each value is for the lowest structure found in which the adsorbate stays whole, counted from the clean slab and the free adsorbate, and is negative for binding. A member that reacted in every start, or in effect in its lowest structure, is missing. Reactions weren't searched for and no barrier was calculated, so a member with no remark on a lower product may be only metastable too. Members can also differ in their cell, as each one's coverage shows, and unlike surfaces in their slab's thickness and in how fully they're ended."], "members": [{"member": "BF3", "note": "0.7 per nm²; B bonded to the surface's N at 1.62 Å, hydrogen-bonded; its class is unchecked against measurements", "r²SCAN+rVV10": -1.49, "rev-vdW-DF2": -1.34, "RPBE-D3": -1.31, "HSE06-D3": -1.44, "ωB97M-V": -1.44}, {"member": "NF3", "note": "0.7 per nm²; no bond to the surface; its class is unchecked against measurements", "r²SCAN+rVV10": -0.31, "rev-vdW-DF2": -0.2, "RPBE-D3": -0.15, "HSE06-D3": -0.16, "ωB97M-V": -0.28}, {"member": "ClF3", "note": "0.7 per nm²; Cl bonded to the surface's N at 2.04 Å, hydrogen-bonded; the search also met a lower product of a reaction, at -1.98 eV in r²SCAN+rVV10; its class is unchecked against measurements", "r²SCAN+rVV10": -1.34, "rev-vdW-DF2": -1.38, "RPBE-D3": -1.36, "HSE06-D3": -0.99, "ωB97M-V": -0.77}], "agreement": {"margin": 0.05, "all methods": {"on_each_member's_sign": {"agree": 3, "disagree": 0}, "on_each_pair's_order": {"agree": 2, "disagree": 0, "too_close_to_tell": 1}}, "rev-vdW-DF2 against r²SCAN+rVV10": {"on_each_member's_sign": {"agree": 3, "disagree": 0}, "on_each_pair's_order": {"agree": 2, "disagree": 0, "too_close_to_tell": 1}, "mean_difference": 0.0733, "mean_absolute_difference_as_percent_of_the_mean_size": 9.6, "mean_absolute_difference_in_changes_between_members_as_percent_of_their_mean_size": 16.1}, "RPBE-D3 against r²SCAN+rVV10": {"on_each_member's_sign": {"agree": 3, "disagree": 0}, "on_each_pair's_order": {"agree": 2, "disagree": 0, "too_close_to_tell": 1}, "mean_difference": 0.107, "mean_absolute_difference_as_percent_of_the_mean_size": 11.5, "mean_absolute_difference_in_changes_between_members_as_percent_of_their_mean_size": 16.9}, "HSE06-D3 against r²SCAN+rVV10": {"on_each_member's_sign": {"agree": 3, "disagree": 0}, "on_each_pair's_order": {"agree": 3, "disagree": 0}, "mean_difference": 0.183, "mean_absolute_difference_as_percent_of_the_mean_size": 17.5, "mean_absolute_difference_in_changes_between_members_as_percent_of_their_mean_size": 25.4}, "ωB97M-V against r²SCAN+rVV10": {"on_each_member's_sign": {"agree": 3, "disagree": 0}, "on_each_pair's_order": {"agree": 3, "disagree": 0}, "mean_difference": 0.217, "mean_absolute_difference_as_percent_of_the_mean_size": 20.7, "mean_absolute_difference_in_changes_between_members_as_percent_of_their_mean_size": 45.8}}}]}